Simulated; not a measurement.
{"property": "local vibrational modes of a defect", "host": "Hf₀.₅Zr₀.₅O₂ in hafnia's polar orthorhombic form, with Hf and Zr in alternate (001) planes", "formula": "HfZrO4", "defect": "C on a site of O paired with Ta on a site of Hf", "symbol": "C_O–Ta_Hf", "charge": "-1", "space_group_of_the_host": "Pc", "series": ["Local modes of C on a site of O paired with another defect, in Hf₀.₅Zr₀.₅O₂ in hafnia's polar orthorhombic form, with Hf and Zr in alternate (001) planes", "Local modes of C_O–Ta_Hf in Hf₀.₅Zr₀.₅O₂ in hafnia's polar orthorhombic form, with Hf and Zr in alternate (001) planes, by charge", "Local modes of C_O–Ta_Hf(-1) across hosts"], "method": "Every value is calculated by DFT, and not measured, in the plane-wave PAW program VASP 6.6.1, and is in the meta-GGA r²SCAN unless it's under another method's name. The cell has 96 sites, on the lattice of r²SCAN in our DFT code, with one mean-value k-point, a cutoff of 500 eV and the PAW files C_GW_new, Hf_sv_GW, O_GW_new, Ta_sv_GW and Zr_sv_GW. Its charge has a uniform background, and its forces no correction for that. Each run began with a rough one in PBEsol, from neutral atoms, whose mismatch in charge can set off a BRMIX warning there. The form and spin that it starts from were the lowest at this charge in HSE06, in a search of many sites, shapes and spins in our DFT code, on an earlier build, in which this charge is stable for some Fermi levels. That leaves out states whose carrier spreads into the host's bands. Such a search misses a lower form in about 4% of cases. r²SCAN relaxed that start, and moved the light atom (C#1) by ±0.02 Å along three axes. The other force constants began as the perfect supercell's in r²SCAN, with guessed springs for new bonds. Those that a local mode needs were then calculated, by further moves along it, until at least 95% of it lay along calculated moves. That analysis is by our own code. To compare methods, the screened hybrid HSE06 and the GGAs PBEsol and RPBE were each set to relax the defect in that cell, and to move it there along the highest of those modes, up to three (only the highest of a degenerate set), allowing for a small change in their shape. All keep that one lattice. Each method's own would change its values. There is no dispersion term, spin–orbit coupling, temperature or zero-point expansion of the lattice.", "lab_check": "For modes of heavier atoms, r²SCAN passed a check against 45 measured lines in semiconductors, with none in an oxide. It found no mode for one. Its harmonic values of the rest were 2.0% off on average and 9% at worst, and its changes between defects in one host were 8% off, with the right sign in 269 of the 270 that were over 3%. HSE06 was about 2% off, and PBEsol and RPBE 3 to 4% too low. Over both H and heavier atoms, 45 isotope shifts were 4.6% off. Most of the measured lines were read in abstracts, reviews and tables, and no mode in a gap of the host's bands was among them.", "known_error": "In 95 defects in oxides, nitrides and other crystals with wide gaps, a cell of about twice this size changed local modes by 0.5% on average and 2.6% at most, but for one that relaxed otherwise. A 2×2×2 k-mesh changed those of about 120 defects by 0.2% on average and 3% at most. Harder PAW files at 950 eV changed 115 defects' modes by 0.5% on average and 7% at most. Moving every atom changed three defects' by at most 0.2%. A mode near a band's edge can count as local in one cell and not in another, and one can be missed if it's weakly localised, above all in a gap, or if it lies mostly on a displaced neighbour. Under 1,000 cm⁻¹ HSE06's values, which come from its forces, are now and then rough. ", "definitions": "A local mode here lies outside the perfect crystal's phonon bands (over 1% above their top, or in a gap and 2.5% clear of them), and has at least 30% of its kinetic energy on the light atoms and their neighbours. The defect's other atoms may have modes of their own, which are given apart, and only where they were calculated and lie over 2% above the bands. The point group is that of the atoms within about 3 Å of the defect, to 0.05 Å. Modes that it makes degenerate are given as one, at their mean, since the cell's shape and its k-points can split them, and can lower the point group too. Wavenumbers are harmonic unless they're called anharmonic, and are for each element's commonest isotope. Whether a mode shows in infrared absorption or Raman scattering isn't calculated. A light atom's force constants and own wavenumbers are with every other atom held, along its three principal axes, and aren't lines of a spectrum. Its quartiles are those of the wavenumbers among which its kinetic energy along that axis is shared once all atoms move. Inside the host's bands these are rough, since they rest mostly on the perfect crystal's force constants, and are no sharp lines. A small v is a vacancy.", "structure_in_r²SCAN": {"shape": "One C lies on a 4-fold site of O, with 1 Ta at 1.95 Å, 2 Zr at 2.15 to 2.21 Å, 1 Hf at 2.21 Å and 6 O at 2.59 to 2.78 Å. One Ta lies on a 7-fold site of Hf, with 1 C at 1.95 Å and 6 O at 1.99 to 2.27 Å. Those two atoms are 1.95 Å apart.", "point_group": "C1", "atoms_Å": {"C#1": "0.000 0.000 0.000", "Ta#2": "1.299 0.832 -1.186", "Zr#3": "1.012 -1.405 1.282", "Hf#4": "-1.215 -1.378 -1.232", "Zr#5": "-1.576 0.884 1.276", "O#6": "-0.185 -0.066 -2.586", "O#7": "-0.742 -2.482 0.547", "O#8": "-0.219 -0.073 2.643", "O#9": "2.656 -0.401 0.002"}, "largest_force_left_eV/Å": 0.008}, "electrons_in_r²SCAN": {"net_spin_μB": 0, "least_gap_within_one_spin_at_the_k_point_eV": 3.15, "energies_of_other_net_spins_above_it_unrelaxed_eV": {"2 μB": 2.92}}, "top_of_the_host's_phonon_bands_in_r²SCAN": "784 cm⁻¹, from the force constants of a perfect cell of 144 sites. Those lack the long-range field of the longest longitudinal optical waves, which may lie higher, or in a gap. Without that field a gap among the optical bands can also close, and a mode in it then isn't listed.", "local_modes": [{"r²SCAN_wavenumber_cm⁻¹": 923, "degeneracy": 1, "lies": "18% above the host's phonon bands", "motion": "It mainly stretches Ta#2–C#1.", "shares_of_its_kinetic_energy": {"C#1": 0.85}, "moves_for_a_longest_of_1": {"C#1": "-0.65 -0.38 0.66", "O#6": "-0.07 -0.02 -0.09", "O#7": "0.04 0.11 -0.02", "O#8": "-0.02 0.01 -0.09", "O#9": "0.06 -0.04 0.04"}, "changes_of_bonds_with_those_moves": {"C#1–Ta#2": 1.03, "C#1–Zr#3": -0.34, "C#1–Zr#5": -0.71, "C#1–Hf#4": -0.22, "C#1–O#6": 0.7, "C#1–O#7": -0.79, "C#1–O#8": -0.81, "C#1–O#9": 0.66}, "isotopes_in_r²SCAN": [{"change": "¹³C in place of ¹²C at C#1", "wavenumber_cm⁻¹": 892, "shift_cm⁻¹": -30.6}], "by_method_cm⁻¹": {"r²SCAN": 923, "HSE06": 935, "PBEsol": 893, "RPBE": 908}, "methods'_range_as_%_of_their_mean": 4.6}], "light_atoms_in_r²SCAN": [{"atom": "C#1", "neighbours_Å": {"Ta#2": 1.946, "Zr#3": 2.154, "Zr#5": 2.212, "Hf#4": 2.212, "O#6": 2.593, "O#7": 2.648, "O#8": 2.653, "O#9": 2.686}, "principal_axes": [{"axis": "-0.65 -0.37 0.66", "force_constant_eV/Å²": 33.6, "own_wavenumber_cm⁻¹": 873, "quartiles_cm⁻¹": [920, 920, 920]}, {"axis": "-0.71 0.00 -0.70", "force_constant_eV/Å²": 18.7, "own_wavenumber_cm⁻¹": 651, "quartiles_cm⁻¹": [550, 720, 740]}, {"axis": "-0.26 0.93 0.26", "force_constant_eV/Å²": 15.5, "own_wavenumber_cm⁻¹": 592, "quartiles_cm⁻¹": [490, 600, 700]}]}], "bonds_by_method_Å": {"C#1–Ta#2": {"r²SCAN": 1.946, "HSE06": 1.935, "PBEsol": 1.958, "RPBE": 1.957}}, "host_crystal": {"primitive_cell_Å": ["0.0000 5.0511 0.0000", "-0.0077 0.0000 5.0781", "5.2654 0.0000 -0.0080"], "supercell_matrices": {"96 sites": [[0, 0, 2], [1, 2, 0], [-2, 0, 1]]}}, "run_times": ["r²SCAN relaxation, force constants and local modes, in VASP, in the small cell (96 atoms): 3,863 s on 16 vCPUs (AMD EPYC).", "HSE06 relaxation and displacements, in VASP, in the small cell (96 atoms): 5,751 s on 32 vCPUs (AMD EPYC).", "PBEsol relaxation and displacements, in VASP, in the small cell (96 atoms): 650 s on 16 vCPUs (AMD EPYC).", "RPBE relaxation and displacements, in VASP, in the small cell (96 atoms): 904 s on 16 vCPUs (AMD EPYC).", "r²SCAN single point at another spin, in VASP, in the small cell (96 atoms): 295 s on 16 vCPUs (AMD EPYC)."]}